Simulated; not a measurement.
{"material": "I-42d MgGeP₂(001) on Pnma CaZrO₃(010)", "family": "junctions of semiconductors and insulators", "design": {"substrate": "CaZrO3", "film": "MgGeP2", "fit": 1}, "method": "One abrupt interface between two stoichiometric slabs in vacuum, at 0 K, with the film strained to the substrate. Indices are on the axes of each space group's standard setting. Each crystal was relaxed beforehand in r²SCAN+rVV10 in VASP. The learned potential PET-MAD ranked its faces and endings, and with D3 chose the arrangement, and but for magnetic metals and some other magnets set the film's thinning and inner displacements and each slab's far face, which DFT holds as they are. r²SCAN+rVV10 in our DFT code (PAW, 480 eV, dipole correction) relaxed up to 6 Å on each side of the interface, and the same atoms of each slab alone, for up to three pairs of endings. The values are those of the pair with the highest work of separation less the cost of its two cuts, which is the potential's less what the bare slabs gain in DFT. Band edges are those of the unstrained bulk crystals in HSE06, plus any spin–orbit shift from r²SCAN in VASP, lined up by the atoms' potentials in each slab's middle, and followed to the interface along any field there.", "check_against_measurements": {"summary": "The valence offsets were compared with published measurements on 103 pairs, whatever face was measured, and the conduction offsets on 40, many of them derived from measured gaps. They were 0.91 and 0.93 eV off (root mean square). Half of the valence offsets were within 0.38 eV, but 19 missed by over 1 eV, and the worst by 3.9 eV. Sorted afterwards, those with a face that is said to be made neutral by a partly filled plane, or with a warning of a field, did no better than predicting no change, and those with a gap of over 6 eV were about 1.2 eV off. The work and the dipole are unchecked. About a fifth of the library was added after this comparison: most of its magnets, ordered alloys and semimetals, every crystal of over 24 atoms, and those with Pr, Nd or a noble gas.", "properties": {"valence offset": {"bar": "missed, with a mean error in a change of 0.92 eV, against a bar of 0.35 and 1.76 for predicting no change", "least_change_taken_as_resolved": "0.95 eV"}, "conduction offset": {"bar": "missed, with a mean error in a change of 0.70 eV, against a bar of 0.35 and 1.42 for predicting no change", "least_change_taken_as_resolved": "0.95 eV"}}}, "known_limit": "Our DFT code often warns that a k-mesh, which is shifted off Γ, lacks the crystal's symmetry. For 107 bulk crystals with that warning, the HSE06 gaps were within 0.1 eV of VASP's. Its effect on the slabs is untested.", "warnings": ["Nothing tests how far the two crystals would react in time, or whether this interface could be grown. Other faces, endings or oxygen contents can give very different values."], "caution": "Some of these results are doubtful; see the notes after them.", "substrate": {"formula": "CaZrO3", "space_group": "Pnma", "lattice_lengths_A": [5.766, 7.999, 5.572], "face": "(010)", "cells_in_the_ending": 1, "outer_planes_before_relaxing": "Ca₂O₂, O₂ at 1.5 Å, Zr₂ at 2.0 Å, O₂ at 2.5 Å", "on_the_relaxed_bare_face": "each element's outermost atom lies at a depth of 0.0 Å for O, 0.2 Å for Ca and 1.9 Å for Zr", "hse06_gap_eV": 5.63, "r2scan_rvv10_gap_without_spin_orbit_coupling_eV": 4.57, "spin_orbit_coupling_included": true, "bare_ionisation_energy_eV": 5.85, "bare_electron_affinity_eV": 0.22}, "film": {"formula": "MgGeP2", "space_group": "I-42d", "lattice_lengths_A": [5.746, 5.746, 10.588], "face": "(001)", "cells_in_the_ending": 1, "outer_planes_before_relaxing": "P, MgGe at 1.3 Å, P₂ at 2.6 Å (the cut goes through a plane of P₂, and leaves it partly filled, with P)", "on_the_relaxed_bare_face": "each element's outermost atom lies at a depth of 0.0 Å for P, 0.9 Å for Ge and 0.9 Å for Mg", "note": "The lattice lengths are the unstrained crystal's, and the bare levels the strained film's.", "hse06_gap_eV": 2.09, "r2scan_rvv10_gap_without_spin_orbit_coupling_eV": 1.67, "spin_orbit_coupling_included": true, "bare_ionisation_energy_eV": 5.46, "bare_electron_affinity_eV": 3.38}, "fit": "1 cell of MgGeP₂(001) on 1 of CaZrO₃(010), with [100] along [001], in 32.1 Å² and 78 atoms; the film is strained by +0.3% and −3.0% in the plane and +1.9% along its normal", "values": {"valence_offset_eV": 3.48, "conduction_offset_eV": -0.07, "work_of_separation_J_per_m2": 1.3, "shortest_distance_across_A": 1.75, "interface_dipole_eV": 3.09, "alignment": "between types I and II, as the two conduction edges are nearly level"}, "standard_errors": {"work_of_separation_J_per_m2": 0.01, "valence_offset_eV": 0.03, "conduction_offset_eV": 0.03, "interface_dipole_eV": 0.62, "shortest_distance_across_A": 0.02}, "definitions": {"valence_offset_eV": "The film's valence edge less the substrate's.", "conduction_offset_eV": "The film's conduction edge less the substrate's.", "work_of_separation_J_per_m2": "The energy to part the interface into two relaxed slabs, with the film still strained.", "shortest_distance_across_A": "The shortest distance between an atom of the substrate and one of the film.", "interface_dipole_eV": "How far joining raises the film's levels against the substrate's, from where a common vacuum level puts them.", "standard_errors": "Rough allowances for tied endings, a field in a slab, charge in r²SCAN's bands or a semimetal's gap on the k-mesh. They aren't statistical, and leave out the method's own error."}, "search": ["the learned potential PET-MAD, with D3's dispersion, relaxed 32 placings of 2 pairs of endings, and has a work of separation of 1.33 J/m² for this one", "CaZrO₃ ends, before relaxing and in one cell of its face, in Ca₂O₂, O₂ at 1.5 Å, Zr₂ at 2.0 Å, O₂ at 2.5 Å", "MgGeP₂ ends, before relaxing and in one cell of its face, in P, MgGe at 1.3 Å, P₂ at 2.6 Å (the cut goes through a plane of P₂, and leaves it partly filled, with P)"], "other_endings": ["in the same DFT with CaZrO₃ ending in O₂, Zr₂ at 0.5 Å, O₂ at 0.9 Å, Ca₂O₂ at 2.5 Å, which ranks 0.01 J/m² behind: valence offset +3.42 eV, conduction offset −0.13 eV, dipole +1.84 eV and work of separation 1.28 J/m², with a bare ionisation energy of 7.04 eV for CaZrO₃ and P–O nearest across (its joined cell's furthest atom, of P, moved 0.72 Å; less sure, for a rearranged bare slab)", "another pair of endings ties with the first, in this ranking or in the potential's alone, so its values could have come first"], "bonding": "shortest distance across 1.75 Å (P–O, the film's atom first); contacts within 1.17 times their covalent radii and 0.7 Å of both atoms' shortest: P–O 3.1 per nm² at 1.75 Å, Mg–O 3.1 per nm² at 2.01 Å, Ge–Ca 6.2 per nm² at 3.08–3.21 Å", "structure": {"cell_A": [[5.572, 0.0, 0.0], [0.0, 5.766, 0.0], [0.0, 0.0, 51.2]], "symbols": "O O Zr Zr O O Ca Ca O O O O Zr Zr O O Ca Ca O O O O Zr Zr O O Ca Ca O O O O Zr Zr O O Ca Ca O O O O Zr Zr O O Ca Ca O O P Mg Ge P P Mg Ge P P Mg Ge P P Mg Ge P P Mg Ge P P Mg Ge P P Mg Ge P", "substrate_atoms": 50, "positions_from_the_learned_potential_A": [[3.85, 1.1, 6.56], [4.51, 3.98, 6.55], [2.91, 2.89, 6.98], [5.45, 0.01, 6.98], [1.6, 4.46, 7.34], [1.19, 1.58, 7.34], [2.65, 0.25, 8.78], [0.14, 3.14, 8.78], [3.41, 2.65, 8.89], [4.95, 5.53, 8.89], [1.1, 1.71, 10.42], [1.68, 4.6, 10.42], [0.0, 5.75, 10.9], [2.78, 2.86, 10.9], [4.48, 4.03, 11.34], [3.88, 1.15, 11.34], [2.86, 5.46, 12.89], [5.5, 2.58, 12.89], [2.19, 3.12, 12.89], [0.6, 0.24, 12.89], [3.88, 1.15, 14.43], [4.48, 4.03, 14.43], [2.79, 2.88, 14.89], [0.0, 0.0, 14.89], [1.69, 4.61, 15.34], [1.1, 1.73, 15.34], [2.71, 0.3, 16.89], [0.08, 3.18, 16.89], [3.38, 2.64, 16.89], [4.97, 5.53, 16.89], [1.1, 1.73, 18.43], [1.69, 4.61, 18.43], [0.0, 0.0, 18.89], [2.79, 2.88, 18.89], [4.48, 4.03, 19.34], [3.88, 1.15, 19.34], [2.86, 5.46, 20.85], [5.51, 2.6, 20.88], [2.18, 3.15, 20.9], [0.61, 0.23, 20.89], [3.86, 1.15, 22.42], [4.46, 4.02, 22.43], [2.79, 2.88, 22.93], [5.56, 0.0, 22.83], [1.63, 4.59, 23.42], [1.07, 1.73, 23.28], [2.64, 0.32, 24.87], [0.07, 3.18, 24.83], [3.33, 2.59, 24.93], [4.81, 5.42, 24.81], [2.93, 0.37, 44.65], [0.86, 5.38, 43.45], [3.24, 1.78, 43.03], [5.0, 0.95, 41.84], [2.04, 3.5, 42.03], [3.56, 5.02, 40.63], [0.78, 2.24, 40.49], [5.09, 3.66, 39.18], [2.05, 0.75, 39.22], [3.56, 2.22, 37.84], [0.78, 5.1, 37.86], [2.17, 3.84, 36.5], [4.96, 0.6, 36.5], [0.78, 2.23, 35.16], [3.57, 5.11, 35.15], [2.32, 0.78, 33.81], [4.8, 3.67, 33.8], [0.78, 5.11, 32.44], [3.56, 2.22, 32.47], [4.98, 0.95, 31.16], [2.17, 3.5, 31.07], [3.62, 5.15, 29.76], [0.73, 2.2, 29.77], [5.14, 3.67, 28.39], [2.14, 0.92, 28.42], [3.27, 2.66, 26.93], [1.28, 4.8, 27.31], [5.5, 0.56, 26.15]], "relaxed_positions_A": [[3.85, 1.1, 6.56], [4.51, 3.98, 6.55], [2.91, 2.89, 6.98], [5.45, 0.01, 6.98], [1.6, 4.46, 7.34], [1.19, 1.58, 7.34], [2.65, 0.25, 8.78], [0.14, 3.14, 8.78], [3.41, 2.65, 8.89], [4.95, 5.53, 8.89], [1.1, 1.71, 10.42], [1.68, 4.6, 10.42], [0.0, 5.75, 10.9], [2.78, 2.86, 10.9], [4.48, 4.03, 11.34], [3.88, 1.15, 11.34], [2.86, 5.46, 12.89], [5.5, 2.58, 12.89], [2.19, 3.12, 12.89], [0.6, 0.24, 12.89], [3.88, 1.15, 14.43], [4.48, 4.03, 14.43], [2.79, 2.88, 14.89], [0.0, 0.0, 14.89], [1.69, 4.61, 15.34], [1.1, 1.73, 15.34], [2.71, 0.3, 16.89], [0.08, 3.18, 16.89], [3.38, 2.64, 16.89], [4.97, 5.53, 16.89], [1.1, 1.73, 18.43], [1.69, 4.61, 18.43], [0.0, 0.0, 18.89], [2.79, 2.88, 18.89], [4.48, 4.03, 19.34], [3.88, 1.15, 19.34], [2.87, 5.46, 20.87], [5.51, 2.59, 20.9], [2.19, 3.15, 20.89], [0.6, 0.21, 20.88], [3.86, 1.15, 22.43], [4.45, 4.04, 22.4], [2.79, 2.89, 22.92], [5.57, 0.01, 22.85], [1.64, 4.61, 23.42], [1.05, 1.77, 23.23], [2.65, 0.33, 24.89], [0.07, 3.16, 24.83], [3.3, 2.6, 24.92], [4.77, 5.34, 24.79], [2.94, 0.37, 44.66], [0.87, 5.39, 43.47], [3.25, 1.78, 43.04], [5.02, 0.96, 41.85], [2.06, 3.51, 42.04], [3.57, 5.03, 40.64], [0.8, 2.25, 40.5], [5.11, 3.67, 39.19], [2.07, 0.76, 39.23], [3.58, 2.23, 37.85], [0.79, 5.11, 37.87], [2.19, 3.85, 36.51], [4.97, 0.61, 36.52], [0.79, 2.23, 35.17], [3.58, 5.11, 35.16], [2.34, 0.78, 33.82], [4.82, 3.68, 33.82], [0.79, 5.11, 32.46], [3.58, 2.23, 32.48], [4.99, 0.95, 31.17], [2.17, 3.5, 31.09], [3.61, 5.17, 29.79], [0.74, 2.2, 29.76], [5.12, 3.68, 28.41], [2.16, 0.92, 28.41], [3.22, 2.73, 26.93], [1.23, 4.82, 27.31], [5.47, 0.52, 26.08]], "largest_force_eV_per_A": 0.013}, "notes_on_the_results": {"warnings": ["MgGeP₂'s bare levels, and so the dipole, are those of its partly filled plane, and may be far from a real surface's. So may the line-up, where the crystals hardly bond.", "The crystals have begun to react or mix, and the values include that. These atoms have lost at least half of their shortest bonds to their own crystal, and are bonded to the other: 1 P of MgGeP₂ (from Mg to O).", "Alone, the slab of MgGeP₂ has rearranged, moving an atom of P by 1.6 Å. Its bare levels are that slab's, and the work is measured against it."]}, "run_times": ["structure search with the learned potential PET-MAD and D3 (78 atoms): 286 s on 16 vCPUs (AMD EPYC).", "r²SCAN+rVV10 potentials and edges of a bulk crystal in our DFT code, 2 runs (8 to 20 atoms): 5 to 6 s each on 16 vCPUs (AMD EPYC).", "HSE06 band edges of a bulk crystal in our DFT code (20 atoms): 22 s on 60 vCPUs (AMD EPYC).", "HSE06 band edges of a bulk crystal in our DFT code (8 atoms): 10 s on 16 vCPUs (AMD EPYC).", "r²SCAN+rVV10 relaxation of a slab in our DFT code, 5 runs (28 to 78 atoms): 42 to 463 s each on 16 vCPUs (AMD EPYC, Intel Xeon).", "r²SCAN+rVV10 single point of a slab in our DFT code, 5 runs (28 to 78 atoms): 17 to 96 s each on 16 vCPUs (AMD EPYC)."]}